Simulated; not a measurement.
{"material": "amorphous Si₈₁La₁₉ oxynitride with 16% N", "family": "silicate, aluminate and oxynitride glasses", "design": {"Al": 0, "Mg": 0, "Sr": 0, "La": 19, "Y": 0, "Sc": 0, "Ta": 0, "Ti": 0, "nitrogen": 16}, "nominal_atomic_percent": {"Si": 29.31, "La": 6.87, "O": 53.61, "N": 10.21}, "method": "One small cell of this glass, which a learned potential quenched from the melt. r²SCAN in the DFT code relaxed the atoms without spin, in a cell whose volume the potential had set, and HSE06 was run on the result. A gap lies between a cell's highest filled and lowest empty levels at Γ, so tail and defect states count. The formation energy is from the elements' crystals and O₂ and N₂ molecules, with no correction. The quench is many orders of magnitude faster than any real melt's, and the glass has no hydrogen or pores, so a deposited film may be denser or lighter. This composition may crystallise, unmix or lose nitrogen when it is really melted.", "check_against_measurements": "None of these values has been checked against measurements.", "atoms_in_the_cell": {"La": 6, "N": 8, "O": 43, "Si": 23}, "shows_crystalline_order": false, "formation_energy_ev_per_atom": -2.749, "r2scan_gap_ev": 2.901, "hse06_gap_ev": 4.432, "relaxation": {"converged": true, "steps": 12, "energy_change_ev": -0.175, "largest_force_left_ev_per_angstrom": 0.028}, "structure_from_the_learned_potential": {"cubic_cell_side_angstrom": 10.455, "positions_angstrom": {"La": [[1.915, 2.682, 5.608], [7.846, 0.794, 0.612], [6.013, 2.802, 7.535], [1.641, 7.295, 7.257], [0.397, 8.847, 0.703], [10.172, 5.411, 2.811]], "N": [[5.276, 9.558, 5.92], [6.057, 2.934, 3.676], [9.586, 8.051, 3.209], [6.875, 8.458, 4.435], [2.728, 3.824, 1.795], [0.032, 8.606, 5.943], [8.251, 5.345, 7.068], [0.902, 2.145, 3.328]], "O": [[4.186, 8.587, 3.426], [10.287, 2.134, 9.609], [7.649, 6.776, 9.548], [6.219, 4.888, 5.515], [4.942, 0.963, 7.855], [4.356, 5.055, 3.643], [4.19, 3.387, 5.771], [5.872, 5.33, 8.515], [9.981, 3.866, 1.19], [3.814, 2.597, 9.927], [2.703, 7.29, 5.232], [2.362, 8.413, 10.134], [5.702, 0.227, 3.372], [2.552, 1.153, 1.189], [4.049, 5.194, 10.39], [8.528, 3.88, 4.644], [3.362, 6.028, 7.997], [1.533, 8.929, 3.491], [9.667, 4.66, 9.152], [9.736, 2.99, 7.172], [4.831, 7.624, 9.591], [2.502, 6.628, 2.616], [9.927, 0.48, 1.582], [9.687, 6.817, 0.771], [8.45, 1.785, 3.163], [10.013, 0.081, 4.257], [3.565, 1.911, 3.42], [8.186, 6.208, 4.27], [10.236, 8.578, 8.568], [3.481, 9.237, 7.94], [9.98, 0.487, 7.517], [7.373, 7.193, 1.923], [1.695, 4.641, 4.065], [6.551, 7.37, 7.089], [8.289, 9.061, 0.317], [4.349, 10.221, 10.249], [7.895, 1.738, 8.843], [7.286, 1.956, 5.83], [2.938, 0.692, 6.131], [5.249, 1.617, 1.345], [8.044, 9.387, 6.928], [1.618, 4.055, 9.847], [0.599, 5.179, 6.823]], "Si": [[7.602, 2.517, 4.376], [5.395, 9.322, 4.226], [4.125, 10.397, 6.909], [6.775, 8.707, 6.187], [2.272, 2.249, 2.411], [7.811, 5.148, 5.419], [8.196, 7.427, 0.485], [2.859, 5.059, 3.03], [3.057, 3.946, 0.123], [9.754, 4.614, 7.531], [2.757, 7.858, 3.762], [9.682, 9.333, 7.236], [3.964, 1.224, 0.358], [7.977, 7.638, 3.426], [0.031, 8.973, 4.312], [10.029, 1.166, 3.066], [4.486, 6.089, 9.098], [3.761, 8.865, 9.517], [7.169, 6.275, 8.098], [0.056, 3.687, 10.154], [5.13, 1.684, 3.005], [5.119, 4.045, 4.639], [9.415, 1.789, 8.246]]}}, "structure_relaxed_by_dft": {"cubic_cell_side_angstrom": 10.455, "positions_angstrom": {"La": [[1.888, 2.638, 5.606], [7.799, 0.732, 0.652], [6.028, 2.782, 7.518], [1.59, 7.221, 7.232], [0.39, 8.853, 0.661], [10.201, 5.421, 2.864]], "N": [[5.27, 9.561, 5.937], [6.045, 2.92, 3.683], [9.589, 8.089, 3.206], [6.882, 8.479, 4.439], [2.751, 3.859, 1.786], [0.039, 8.632, 5.949], [8.234, 5.312, 7.083], [0.885, 2.159, 3.271]], "O": [[4.174, 8.587, 3.445], [10.282, 2.182, 9.635], [7.672, 6.772, 9.562], [6.216, 4.86, 5.508], [4.876, 1.003, 7.82], [4.371, 5.075, 3.643], [4.192, 3.352, 5.765], [5.878, 5.343, 8.528], [10.068, 3.95, 1.175], [3.891, 2.639, 9.931], [2.684, 7.276, 5.23], [2.371, 8.424, 10.143], [5.686, 0.224, 3.406], [2.557, 1.208, 1.15], [4.081, 5.24, 10.408], [8.515, 3.891, 4.639], [3.362, 5.971, 7.997], [1.536, 8.948, 3.501], [9.77, 4.711, 9.109], [9.667, 2.938, 7.2], [4.824, 7.651, 9.537], [2.476, 6.63, 2.633], [9.882, 0.49, 1.562], [9.712, 6.825, 0.764], [8.448, 1.8, 3.161], [10.021, 0.113, 4.249], [3.548, 1.925, 3.412], [8.218, 6.255, 4.342], [10.193, 8.504, 8.573], [3.437, 9.253, 7.92], [10.008, 0.449, 7.629], [7.399, 7.143, 1.956], [1.739, 4.614, 4.075], [6.59, 7.372, 7.08], [8.242, 9.031, 0.346], [4.34, 10.25, 10.207], [7.883, 1.686, 8.909], [7.302, 1.91, 5.815], [2.902, 0.659, 6.079], [5.25, 1.586, 1.36], [8.044, 9.425, 6.936], [1.682, 4.042, 9.818], [0.54, 5.074, 6.676]], "Si": [[7.598, 2.512, 4.38], [5.385, 9.305, 4.246], [4.087, 10.397, 6.891], [6.786, 8.738, 6.198], [2.268, 2.285, 2.387], [7.798, 5.154, 5.427], [8.21, 7.397, 0.516], [2.876, 5.074, 3.037], [3.106, 3.979, 0.122], [9.744, 4.565, 7.496], [2.738, 7.871, 3.781], [9.682, 9.31, 7.255], [3.976, 1.246, 0.337], [7.993, 7.654, 3.445], [0.041, 8.999, 4.324], [10.021, 1.169, 3.041], [4.482, 6.101, 9.076], [3.738, 8.881, 9.482], [7.176, 6.272, 8.11], [0.108, 3.732, 10.137], [5.111, 1.674, 3.02], [5.101, 4.043, 4.636], [9.402, 1.758, 8.304]]}}, "run_times": ["a learned potential's quench at 7 K/ps in LAMMPS, 4 melts to a run, 4 runs (398 to 401 atoms): 2,347 to 4,456 s each on 4 vCPUs (AMD EPYC).", "a learned potential's quench of 6 small cells in LAMMPS (80 atoms): 271 s on 4 vCPUs (AMD EPYC).", "r²SCAN relaxation, 6 runs (80 to 83 atoms): 36 to 140 s each on 16 vCPUs (Intel Xeon).", "r²SCAN single point, 6 runs (80 to 83 atoms): 7 to 24 s each on 16 vCPUs (Intel Xeon).", "HSE06 single point, 6 runs (80 to 83 atoms): 11 to 31 s each on 16 vCPUs (AMD EPYC, Intel Xeon)."]}